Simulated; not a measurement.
{"series": "Single impacts of Ne at 25 eV on a rearranged form of amorphous Si₃N₄ with F and NH, along the normal", "what_changes": "the aim", "about": "These values are gathered from the members' own records, and the series may have further members that aren't given here. A pair of members is compared in the methods that have both. The methods disagree on it if two put it in opposite orders, each by more than any stated margin, and it's otherwise too close to tell if one is within that margin. Signs are counted likewise. A percentage is null where the mean size is within the margin. Agreement between methods doesn't show that they're right.", "quantities": [{"quantity": "the share of its energy that the projectile takes away, in %", "methods_and_checks": ["Each value is from one trajectory of a neutral atom into a slab at rest, by Born–Oppenheimer dynamics in VASP in the functional that is named. It hasn't been checked against measurements. The periodic cells are small, which can change what leaves and the damage. Such cells were tested against much larger ones with Ar, on a learned potential. Where either cell lost an atom off its top, both lost as many in about 70%. The counts of broken bonds differed by 28% of their mean. Bonds are judged by distance."], "members": [{"member": "a point 0.1 Å from the highest Si atom", "note": "In r²SCAN: The Ne is reflected, and keeps 0.81 eV (3.2% of its energy). Nothing else leaves within 251 fs. Once relaxed, atoms of the slab that have moved by over 1 Å: 2 F (the deepest began 0.7 Å beneath the host's top), of which 1 took a like atom's place. The furthest move is 2.96 Å. Bonds between its remaining atoms that are broken: 2 Si–F. New ones: 1 Si–F and 1 F–H (1.20 to 1.59 Å).", "r²SCAN": 3.2}, {"member": "point 1 of an evenly scattered sequence", "note": "In r²SCAN: The Ne is reflected, and keeps 5.65 eV (22.6% of its energy). Nothing else leaves within 201 fs. No bond is left broken or new.", "r²SCAN": 22.6}]}, {"quantity": "the projectile's greatest depth beneath the host's highest atom, in Å", "methods_and_checks": ["Each value is from one trajectory of a neutral atom into a slab at rest, by Born–Oppenheimer dynamics in VASP in the functional that is named. It hasn't been checked against measurements."], "members": [{"member": "a point 0.1 Å from the highest Si atom", "r²SCAN": -0.65}, {"member": "point 1 of an evenly scattered sequence", "r²SCAN": 0.43}]}, {"quantity": "the greatest kinetic energy of any of the slab's atoms, in eV", "methods_and_checks": ["Each value is from one trajectory of a neutral atom into a slab at rest, by Born–Oppenheimer dynamics in VASP in the functional that is named. It hasn't been checked against measurements."], "members": [{"member": "a point 0.1 Å from the highest Si atom", "r²SCAN": 13.29}, {"member": "point 1 of an evenly scattered sequence", "r²SCAN": 3.8}]}, {"quantity": "the potential energy at the step with the greatest force on the projectile, in eV", "methods_and_checks": ["Single points in VASP on structures from one r²SCAN trajectory for each member, counted from the slab at rest and the projectile far away. All the methods share those structures, and what an impact leaves is partly chance, so their agreement doesn't make a jump between members a trend. No such energy has been checked against a measurement."], "members": [{"member": "a point 0.1 Å from the highest Si atom", "r²SCAN": 9.66, "r²SCAN+rVV10": 9.6, "PBEsol": 9.29, "RPBE": 9.96}, {"member": "point 1 of an evenly scattered sequence", "r²SCAN": 12.88, "r²SCAN+rVV10": 12.78, "PBEsol": 12.54, "RPBE": 13.59}], "agreement": {"margin": 0.2, "all methods": {"on_each_member's_sign": {"agree": 2, "disagree": 0}, "on_each_pair's_order": {"agree": 1, "disagree": 0}}, "r²SCAN+rVV10 against r²SCAN": {"on_each_member's_sign": {"agree": 2, "disagree": 0}, "on_each_pair's_order": {"agree": 1, "disagree": 0}, "mean_difference": -0.08, "mean_absolute_difference_as_percent_of_the_mean_size": 0.7, "mean_absolute_difference_in_changes_between_members_as_percent_of_their_mean_size": 1.2}, "PBEsol against r²SCAN": {"on_each_member's_sign": {"agree": 2, "disagree": 0}, "on_each_pair's_order": {"agree": 1, "disagree": 0}, "mean_difference": -0.355, "mean_absolute_difference_as_percent_of_the_mean_size": 3.1, "mean_absolute_difference_in_changes_between_members_as_percent_of_their_mean_size": 0.9}, "RPBE against r²SCAN": {"on_each_member's_sign": {"agree": 2, "disagree": 0}, "on_each_pair's_order": {"agree": 1, "disagree": 0}, "mean_difference": 0.505, "mean_absolute_difference_as_percent_of_the_mean_size": 4.5, "mean_absolute_difference_in_changes_between_members_as_percent_of_their_mean_size": 12.7}}}]}